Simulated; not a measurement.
{"material": "amorphous Si₈₃Mg₁₁La₆ oxide", "family": "silicate, aluminate and oxynitride glasses", "design": {"Al": 0, "Mg": 11, "Sr": 0, "La": 6, "Y": 0, "Sc": 0, "Ta": 0, "Ti": 0, "nitrogen": 0}, "nominal_atomic_percent": {"Si": 29.02, "Mg": 3.85, "La": 2.1, "O": 65.03}, "method": "One small cell of this glass, which a learned potential quenched from the melt. r²SCAN in the DFT code relaxed the atoms without spin, in a cell whose volume the potential had set, and HSE06 was run on the result. A gap lies between a cell's highest filled and lowest empty levels at Γ, so tail and defect states count. The formation energy is from the elements' crystals and O₂ and N₂ molecules, with no correction. The quench is many orders of magnitude faster than any real melt's, and the glass has no hydrogen or pores, so a deposited film may be denser or lighter. This composition may crystallise or unmix when it is really melted.", "check_against_measurements": "None of these values has been checked against measurements.", "atoms_in_the_cell": {"La": 2, "Mg": 3, "O": 52, "Si": 23}, "shows_crystalline_order": false, "formation_energy_ev_per_atom": -2.977, "r2scan_gap_ev": 3.897, "hse06_gap_ev": 5.717, "relaxation": {"converged": true, "steps": 6, "energy_change_ev": -0.115, "largest_force_left_ev_per_angstrom": 0.062}, "structure_from_the_learned_potential": {"cubic_cell_side_angstrom": 10.597, "positions_angstrom": {"La": [[5.133, 8.694, 7.613], [6.362, 6.436, 4.706]], "Mg": [[2.387, 10.327, 8.696], [10.182, 9.803, 9.135], [9.241, 6.35, 1.643]], "O": [[7.948, 10.425, 6.722], [2.303, 6.956, 0.416], [0.885, 3.253, 8.136], [0.813, 6.85, 8.213], [10.314, 7.582, 0.698], [7.497, 4.131, 9.423], [2.686, 8.844, 7.399], [10.076, 6.506, 5.941], [9.063, 8.697, 5.028], [1.672, 9.035, 1.835], [9.517, 1.992, 6.954], [4.766, 0.407, 4.757], [7.345, 6.013, 0.606], [0.664, 7.772, 3.92], [2.384, 6.495, 6.222], [4.67, 5.806, 0.144], [8.948, 0.979, 4.561], [0.61, 10.391, 3.856], [9.49, 8.456, 7.645], [4.427, 0.046, 8.801], [1.917, 4.25, 4.888], [6.592, 4.592, 6.977], [9.289, 4.492, 0.983], [7.697, 9.206, 1.879], [8.889, 6.481, 3.575], [6.36, 6.499, 8.865], [2.959, 2.095, 3.867], [4.905, 2.904, 5.451], [0.364, 2.368, 3.6], [8.77, 10.31, 10.241], [8.831, 5.874, 8.089], [7.175, 7.843, 6.657], [5.29, 2.171, 2.807], [9.501, 0.634, 2.042], [5.11, 9.543, 2.629], [5.554, 2.402, 8.061], [7.045, 0.957, 1.23], [4.976, 1.97, 0.083], [2.901, 9.207, 4.088], [3.464, 6.835, 8.644], [3.088, 2.181, 8.898], [6.743, 3.555, 1.255], [6.114, 7.185, 2.662], [5.832, 8.21, 0.288], [1.387, 1.873, 5.978], [5.128, 8.496, 5.216], [3.224, 4.221, 7.194], [4.407, 5.427, 5.052], [0.703, 0.542, 8.165], [1.312, 9.185, 9.878], [2.533, 4.627, 9.722], [7.205, 2.248, 5.996]], "Si": [[6.03, 6.643, 10.488], [5.994, 2.138, 1.35], [6.193, 8.576, 1.892], [10.147, 0.948, 3.471], [9.96, 6.847, 7.505], [0.479, 1.885, 7.332], [5.994, 3.046, 6.651], [1.635, 2.675, 4.579], [1.186, 8.167, 0.542], [4.476, 9.513, 4.147], [8.311, 10.555, 1.132], [4.522, 1.909, 4.203], [2.262, 7.315, 7.586], [3.203, 6.04, 10.077], [1.457, 9.103, 3.413], [9.842, 7.321, 4.539], [3.033, 5.068, 5.777], [2.428, 3.613, 8.468], [8.369, 8.884, 6.47], [7.338, 5.274, 8.295], [7.828, 4.392, 0.427], [4.613, 1.626, 9.139], [8.434, 1.251, 6.043]]}}, "structure_relaxed_by_dft": {"cubic_cell_side_angstrom": 10.597, "positions_angstrom": {"La": [[5.108, 8.722, 7.542], [6.404, 6.428, 4.667]], "Mg": [[2.367, 10.3, 8.697], [10.173, 9.795, 9.166], [9.315, 6.288, 1.628]], "O": [[7.985, 10.431, 6.725], [2.29, 6.955, 0.449], [0.883, 3.25, 8.161], [0.793, 6.855, 8.202], [10.308, 7.595, 0.703], [7.497, 4.115, 9.439], [2.683, 8.85, 7.363], [10.067, 6.515, 5.917], [9.036, 8.686, 5.006], [1.661, 9.064, 1.819], [9.527, 2.015, 6.964], [4.768, 0.391, 4.752], [7.335, 5.997, 0.602], [0.667, 7.784, 3.899], [2.377, 6.512, 6.209], [4.659, 5.825, 0.135], [8.963, 0.986, 4.558], [0.615, 10.411, 3.862], [9.481, 8.451, 7.639], [4.408, 0.043, 8.786], [1.944, 4.253, 4.897], [6.596, 4.561, 6.993], [9.283, 4.45, 0.98], [7.709, 9.224, 1.898], [8.915, 6.474, 3.548], [6.348, 6.477, 8.863], [2.954, 2.08, 3.886], [4.915, 2.884, 5.459], [0.368, 2.394, 3.62], [8.757, 10.309, 10.253], [8.81, 5.865, 8.064], [7.149, 7.881, 6.658], [5.279, 2.154, 2.814], [9.52, 0.649, 2.036], [5.107, 9.538, 2.603], [5.555, 2.364, 8.061], [7.048, 0.966, 1.239], [4.983, 1.952, 0.078], [2.9, 9.213, 4.085], [3.418, 6.853, 8.66], [3.086, 2.189, 8.902], [6.724, 3.56, 1.27], [6.142, 7.19, 2.66], [5.862, 8.21, 0.284], [1.4, 1.892, 5.997], [5.133, 8.487, 5.174], [3.198, 4.253, 7.223], [4.437, 5.436, 5.117], [0.692, 0.531, 8.16], [1.309, 9.16, 9.865], [2.521, 4.628, 9.753], [7.214, 2.232, 5.999]], "Si": [[6.032, 6.64, 10.494], [5.989, 2.135, 1.357], [6.22, 8.582, 1.888], [10.163, 0.972, 3.466], [9.945, 6.845, 7.484], [0.491, 1.89, 7.346], [6.0, 3.026, 6.661], [1.639, 2.685, 4.595], [1.173, 8.17, 0.544], [4.473, 9.509, 4.112], [8.322, 10.565, 1.143], [4.516, 1.898, 4.209], [2.24, 7.321, 7.582], [3.184, 6.055, 10.098], [1.455, 9.117, 3.399], [9.845, 7.33, 4.508], [3.041, 5.084, 5.791], [2.416, 3.623, 8.497], [8.376, 8.885, 6.46], [7.331, 5.249, 8.31], [7.826, 4.389, 0.436], [4.598, 1.618, 9.145], [8.461, 1.257, 6.044]]}}, "run_times": ["a learned potential's quench at 7 K/ps in LAMMPS, 4 melts to a run, 4 runs (398 to 400 atoms): 2,410 to 3,848 s each on 4 vCPUs (AMD EPYC).", "a learned potential's quench of 6 small cells in LAMMPS (80 atoms): 170 s on 4 vCPUs (Intel Xeon).", "r²SCAN relaxation, 6 runs (80 atoms): 35 to 119 s each on 16 vCPUs (Intel Xeon).", "r²SCAN single point, 6 runs (80 atoms): 7 to 14 s each on 16 vCPUs (Intel Xeon).", "HSE06 single point, 6 runs (80 atoms): 18 to 39 s each on 16 vCPUs (Intel Xeon)."]}